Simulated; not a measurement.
{"series": "Guests on sites of W at the top of the slip by 1/2[1 -1 1] on (1 1 0) in bcc W", "what_changes": "the guest", "about": "These values are gathered from the members' own records, and the series may have further members that aren't given here. A pair of members is compared in the methods that have both. The methods disagree on it if two put it in opposite orders, each by more than any stated margin, and it's otherwise too close to tell if one is within that margin. Signs are counted likewise. A percentage is null where the mean size is within the margin. Agreement between methods doesn't show that they're right.", "quantities": [{"quantity": "the segregation energy on the site nearest the fault's middle, in eV", "methods_and_checks": ["Each energy is against a site far from the fault, and is negative where the fault binds the guest. r²SCAN relaxed a member in the DFT code, with plane waves and PAW, and any other functional is a single point on that structure, scaled to its own volume but for HSE06 and TASK. These segregation energies haven't been checked against measurements."], "members": [{"member": "a vacancy of W", "note": "The two farthest sites differ by 0.039 eV, or 4% of the largest energy near the fault, so the reference is that uncertain.", "r2SCAN": -0.958, "PBEsol": -0.756, "RPBE": -0.77}, {"member": "Li on a site of W", "note": "The two farthest sites differ by 0.037 eV, or 6% of the largest energy near the fault, so the reference is that uncertain.", "r2SCAN": -0.645, "PBEsol": -0.482, "RPBE": -0.499}, {"member": "Be on a site of W", "note": "The two farthest sites differ by 0.027 eV, or 4% of the largest energy near the fault, so the reference is that uncertain.", "r2SCAN": -0.765, "PBEsol": -0.64, "RPBE": -0.645}, {"member": "Mg on a site of W", "note": "The two farthest sites differ by 0.031 eV, or 6% of the largest energy near the fault, so the reference is that uncertain.", "r2SCAN": -0.542, "PBEsol": -0.429, "RPBE": -0.444}, {"member": "Al on a site of W", "r2SCAN": -0.564, "PBEsol": -0.496, "RPBE": -0.5}, {"member": "Si on a site of W", "r2SCAN": -0.873, "PBEsol": -0.801, "RPBE": -0.807}, {"member": "P on a site of W", "r2SCAN": -1.295, "PBEsol": -1.133, "RPBE": -1.139}, {"member": "S on a site of W", "note": "The guest lies 0.44 Å off its site at the reference, and not every direction was tried at each site. ", "r2SCAN": -1.407, "PBEsol": -1.076, "RPBE": -1.136}, {"member": "Ca on a site of W", "note": "The two farthest sites differ by 0.035 eV, or 4% of the largest energy near the fault, so the reference is that uncertain.", "r2SCAN": -0.881, "PBEsol": -0.673, "RPBE": -0.726}, {"member": "Sc on a site of W", "r2SCAN": -0.32, "PBEsol": -0.193, "RPBE": -0.232}, {"member": "Ti on a site of W", "r2SCAN": -0.024, "PBEsol": 0.054, "RPBE": 0.023}, {"member": "V on a site of W", "r2SCAN": 0.03, "PBEsol": 0.068, "RPBE": 0.051}, {"member": "Cr on a site of W", "note": "The guest's moment differs by over 1 μB between sites, so their energies are of unlike magnetic states. In PBEsol the largest moments at the main sites are 0, 0 and 0 μB, unlike r²SCAN's, so its energies are of another magnetic state. In RPBE the largest moments at the main sites are 0, 0 and 0 μB, unlike r²SCAN's, so its energies are of another magnetic state.", "r2SCAN": -0.15, "PBEsol": -0.114, "RPBE": -0.114}, {"member": "Mn on a site of W", "note": "In PBEsol the largest moments at the main sites are 2.0, 2.22 and 1.73 μB, unlike r²SCAN's, so its energies are of another magnetic state.", "r2SCAN": -0.501, "PBEsol": -0.399, "RPBE": -0.41}, {"member": "Fe on a site of W", "r2SCAN": -0.501, "PBEsol": -0.477, "RPBE": -0.446}, {"member": "Co on a site of W", "r2SCAN": -0.637, "PBEsol": -0.753, "RPBE": -0.667}, {"member": "Ni on a site of W", "note": "The two farthest sites differ by 0.037 eV, or 4% of the largest energy near the fault, so the reference is that uncertain.", "r2SCAN": -0.976, "PBEsol": -0.913, "RPBE": -0.871}, {"member": "Cu on a site of W", "note": "The two farthest sites differ by 0.031 eV, or 3% of the largest energy near the fault, so the reference is that uncertain.", "r2SCAN": -0.921, "PBEsol": -0.827, "RPBE": -0.804}, {"member": "Zn on a site of W", "note": "The two farthest sites differ by 0.027 eV, or 3% of the largest energy near the fault, so the reference is that uncertain.", "r2SCAN": -0.806, "PBEsol": -0.709, "RPBE": -0.698}, {"member": "Ga on a site of W", "r2SCAN": -0.828, "PBEsol": -0.749, "RPBE": -0.739}, {"member": "Ge on a site of W", "r2SCAN": -1.015, "PBEsol": -0.931, "RPBE": -0.923}, {"member": "As on a site of W", "r2SCAN": -1.269, "PBEsol": -1.126, "RPBE": -1.119}, {"member": "Se on a site of W", "r2SCAN": -1.349, "PBEsol": -1.142, "RPBE": -1.124}, {"member": "Y on a site of W", "r2SCAN": -0.881, "PBEsol": -0.708, "RPBE": -0.733}, {"member": "Zr on a site of W", "r2SCAN": -0.362, "PBEsol": -0.258, "RPBE": -0.274}, {"member": "Nb on a site of W", "r2SCAN": -0.073, "PBEsol": -0.019, "RPBE": -0.03}, {"member": "Mo on a site of W", "r2SCAN": -0.048, "PBEsol": -0.036, "RPBE": -0.038}, {"member": "Ru on a site of W", "r2SCAN": -0.764, "PBEsol": -0.725, "RPBE": -0.715}, {"member": "Rh on a site of W", "r2SCAN": -1.079, "PBEsol": -1.012, "RPBE": -0.987}, {"member": "Pd on a site of W", "note": "The two farthest sites differ by 0.037 eV, or 3% of the largest energy near the fault, so the reference is that uncertain.", "r2SCAN": -1.169, "PBEsol": -1.09, "RPBE": -1.061}, {"member": "Ag on a site of W", "note": "The two farthest sites differ by 0.034 eV, or 3% of the largest energy near the fault, so the reference is that uncertain.", "r2SCAN": -1.099, "PBEsol": -1.003, "RPBE": -0.984}, {"member": "Cd on a site of W", "note": "The two farthest sites differ by 0.028 eV, or 3% of the largest energy near the fault, so the reference is that uncertain.", "r2SCAN": -0.965, "PBEsol": -0.875, "RPBE": -0.862}, {"member": "In on a site of W", "r2SCAN": -0.904, "PBEsol": -0.841, "RPBE": -0.826}, {"member": "Sn on a site of W", "r2SCAN": -0.969, "PBEsol": -0.925, "RPBE": -0.908}, {"member": "Sb on a site of W", "r2SCAN": -1.148, "PBEsol": -1.099, "RPBE": -1.084}, {"member": "Te on a site of W", "r2SCAN": -1.386, "PBEsol": -1.285, "RPBE": -1.274}, {"member": "La on a site of W", "r2SCAN": -1.697, "PBEsol": -1.429, "RPBE": -1.501}, {"member": "Hf on a site of W", "r2SCAN": -0.251, "PBEsol": -0.173, "RPBE": -0.2}, {"member": "Ta on a site of W", "r2SCAN": -0.03, "PBEsol": 0.006, "RPBE": -0.007}, {"member": "Re on a site of W", "r2SCAN": -0.218, "PBEsol": -0.234, "RPBE": -0.227}, {"member": "Os on a site of W", "r2SCAN": -0.667, "PBEsol": -0.656, "RPBE": -0.646}, {"member": "Ir on a site of W", "r2SCAN": -1.091, "PBEsol": -1.041, "RPBE": -1.019}, {"member": "Pt on a site of W", "note": "The two farthest sites differ by 0.026 eV, or 2% of the largest energy near the fault, so the reference is that uncertain.", "r2SCAN": -1.291, "PBEsol": -1.229, "RPBE": -1.192}, {"member": "Au on a site of W", "note": "The two farthest sites differ by 0.033 eV, or 3% of the largest energy near the fault, so the reference is that uncertain.", "r2SCAN": -1.308, "PBEsol": -1.228, "RPBE": -1.192}, {"member": "Pb on a site of W", "r2SCAN": -1.283, "PBEsol": -1.21, "RPBE": -1.192}, {"member": "Bi on a site of W", "r2SCAN": -1.444, "PBEsol": -1.366, "RPBE": -1.349}], "agreement": {"margin": 0.01, "all methods": {"on_each_member's_sign": {"agree": 44, "disagree": 1, "too_close_to_tell": 1}, "on_each_pair's_order": {"agree": 972, "disagree": 37, "too_close_to_tell": 26}}, "PBEsol against r2SCAN": {"on_each_member's_sign": {"agree": 44, "disagree": 1, "too_close_to_tell": 1}, "on_each_pair's_order": {"agree": 976, "disagree": 35, "too_close_to_tell": 24}, "mean_difference": 0.0911, "mean_absolute_difference_as_percent_of_the_mean_size": 11.9, "mean_absolute_difference_in_changes_between_members_as_percent_of_their_mean_size": 15.0}, "RPBE against r2SCAN": {"on_each_member's_sign": {"agree": 44, "disagree": 1, "too_close_to_tell": 1}, "on_each_pair's_order": {"agree": 990, "disagree": 19, "too_close_to_tell": 26}, "mean_difference": 0.0931, "mean_absolute_difference_as_percent_of_the_mean_size": 11.7, "mean_absolute_difference_in_changes_between_members_as_percent_of_their_mean_size": 12.5}}}, {"quantity": "the segregation energy on the next site, 3.5 Å from the fault's middle, in eV", "methods_and_checks": ["Each energy is against a site far from the fault, and is negative where the fault binds the guest. r²SCAN relaxed a member in the DFT code, with plane waves and PAW, and any other functional is a single point on that structure, scaled to its own volume but for HSE06 and TASK. These segregation energies haven't been checked against measurements."], "members": [{"member": "a vacancy of W", "note": "The two farthest sites differ by 0.039 eV, or 4% of the largest energy near the fault, so the reference is that uncertain.", "r2SCAN": -0.209, "PBEsol": -0.103, "RPBE": -0.136}, {"member": "Li on a site of W", "note": "The two farthest sites differ by 0.037 eV, or 6% of the largest energy near the fault, so the reference is that uncertain.", "r2SCAN": -0.062, "PBEsol": 0.018, "RPBE": -0.012}, {"member": "Be on a site of W", "note": "The two farthest sites differ by 0.027 eV, or 4% of the largest energy near the fault, so the reference is that uncertain.", "r2SCAN": -0.017, "PBEsol": 0.042, "RPBE": 0.018}, {"member": "Mg on a site of W", "note": "The two farthest sites differ by 0.031 eV, or 6% of the largest energy near the fault, so the reference is that uncertain.", "r2SCAN": 0.027, "PBEsol": 0.083, "RPBE": 0.058}, {"member": "Al on a site of W", "r2SCAN": 0.074, "PBEsol": 0.106, "RPBE": 0.089}, {"member": "Si on a site of W", "r2SCAN": 0.073, "PBEsol": 0.086, "RPBE": 0.075}, {"member": "P on a site of W", "r2SCAN": -0.014, "PBEsol": -0.005, "RPBE": -0.013}, {"member": "S on a site of W", "note": "The guest lies 0.44 Å off its site at the reference, and not every direction was tried at each site. ", "r2SCAN": -0.276, "PBEsol": -0.221, "RPBE": -0.238}, {"member": "Ca on a site of W", "note": "The two farthest sites differ by 0.035 eV, or 4% of the largest energy near the fault, so the reference is that uncertain.", "r2SCAN": 0.0, "PBEsol": 0.066, "RPBE": 0.04}, {"member": "Sc on a site of W", "r2SCAN": 0.098, "PBEsol": 0.135, "RPBE": 0.117}, {"member": "Ti on a site of W", "r2SCAN": 0.113, "PBEsol": 0.13, "RPBE": 0.119}, {"member": "V on a site of W", "r2SCAN": 0.056, "PBEsol": 0.064, "RPBE": 0.058}, {"member": "Cr on a site of W", "note": "The guest's moment differs by over 1 μB between sites, so their energies are of unlike magnetic states. In PBEsol the largest moments at the main sites are 0, 0 and 0 μB, unlike r²SCAN's, so its energies are of another magnetic state. In RPBE the largest moments at the main sites are 0, 0 and 0 μB, unlike r²SCAN's, so its energies are of another magnetic state.", "r2SCAN": -0.043, "PBEsol": -0.038, "RPBE": -0.041}, {"member": "Mn on a site of W", "note": "In PBEsol the largest moments at the main sites are 2.0, 2.22 and 1.73 μB, unlike r²SCAN's, so its energies are of another magnetic state.", "r2SCAN": -0.035, "PBEsol": -0.068, "RPBE": -0.047}, {"member": "Fe on a site of W", "r2SCAN": -0.07, "PBEsol": -0.078, "RPBE": -0.072}, {"member": "Co on a site of W", "r2SCAN": -0.146, "PBEsol": -0.153, "RPBE": -0.145}, {"member": "Ni on a site of W", "note": "The two farthest sites differ by 0.037 eV, or 4% of the largest energy near the fault, so the reference is that uncertain.", "r2SCAN": -0.201, "PBEsol": -0.161, "RPBE": -0.167}, {"member": "Cu on a site of W", "note": "The two farthest sites differ by 0.031 eV, or 3% of the largest energy near the fault, so the reference is that uncertain.", "r2SCAN": -0.15, "PBEsol": -0.089, "RPBE": -0.105}, {"member": "Zn on a site of W", "note": "The two farthest sites differ by 0.027 eV, or 3% of the largest energy near the fault, so the reference is that uncertain.", "r2SCAN": -0.046, "PBEsol": 0.011, "RPBE": -0.008}, {"member": "Ga on a site of W", "r2SCAN": 0.023, "PBEsol": 0.06, "RPBE": 0.045}, {"member": "Ge on a site of W", "r2SCAN": 0.04, "PBEsol": 0.058, "RPBE": 0.048}, {"member": "As on a site of W", "r2SCAN": -0.011, "PBEsol": 0.002, "RPBE": -0.005}, {"member": "Se on a site of W", "r2SCAN": -0.09, "PBEsol": -0.065, "RPBE": -0.065}, {"member": "Y on a site of W", "r2SCAN": 0.011, "PBEsol": 0.055, "RPBE": 0.043}, {"member": "Zr on a site of W", "r2SCAN": 0.067, "PBEsol": 0.088, "RPBE": 0.081}, {"member": "Nb on a site of W", "r2SCAN": 0.044, "PBEsol": 0.053, "RPBE": 0.05}, {"member": "Mo on a site of W", "r2SCAN": -0.036, "PBEsol": -0.032, "RPBE": -0.033}, {"member": "Ru on a site of W", "r2SCAN": -0.293, "PBEsol": -0.265, "RPBE": -0.266}, {"member": "Rh on a site of W", "r2SCAN": -0.342, "PBEsol": -0.3, "RPBE": -0.301}, {"member": "Pd on a site of W", "note": "The two farthest sites differ by 0.037 eV, or 3% of the largest energy near the fault, so the reference is that uncertain.", "r2SCAN": -0.298, "PBEsol": -0.249, "RPBE": -0.252}, {"member": "Ag on a site of W", "note": "The two farthest sites differ by 0.034 eV, or 3% of the largest energy near the fault, so the reference is that uncertain.", "r2SCAN": -0.205, "PBEsol": -0.145, "RPBE": -0.156}, {"member": "Cd on a site of W", "note": "The two farthest sites differ by 0.028 eV, or 3% of the largest energy near the fault, so the reference is that uncertain.", "r2SCAN": -0.093, "PBEsol": -0.039, "RPBE": -0.052}, {"member": "In on a site of W", "r2SCAN": -0.009, "PBEsol": 0.025, "RPBE": 0.015}, {"member": "Sn on a site of W", "r2SCAN": 0.033, "PBEsol": 0.047, "RPBE": 0.042}, {"member": "Sb on a site of W", "r2SCAN": 0.032, "PBEsol": 0.031, "RPBE": 0.028}, {"member": "Te on a site of W", "r2SCAN": -0.03, "PBEsol": -0.031, "RPBE": -0.033}, {"member": "La on a site of W", "r2SCAN": -0.243, "PBEsol": -0.198, "RPBE": -0.185}, {"member": "Hf on a site of W", "r2SCAN": 0.098, "PBEsol": 0.117, "RPBE": 0.108}, {"member": "Ta on a site of W", "r2SCAN": 0.075, "PBEsol": 0.081, "RPBE": 0.077}, {"member": "Re on a site of W", "r2SCAN": -0.114, "PBEsol": -0.115, "RPBE": -0.112}, {"member": "Os on a site of W", "r2SCAN": -0.259, "PBEsol": -0.246, "RPBE": -0.245}, {"member": "Ir on a site of W", "r2SCAN": -0.358, "PBEsol": -0.326, "RPBE": -0.324}, {"member": "Pt on a site of W", "note": "The two farthest sites differ by 0.026 eV, or 2% of the largest energy near the fault, so the reference is that uncertain.", "r2SCAN": -0.357, "PBEsol": -0.318, "RPBE": -0.315}, {"member": "Au on a site of W", "note": "The two farthest sites differ by 0.033 eV, or 3% of the largest energy near the fault, so the reference is that uncertain.", "r2SCAN": -0.276, "PBEsol": -0.227, "RPBE": -0.229}, {"member": "Pb on a site of W", "r2SCAN": -0.029, "PBEsol": -0.009, "RPBE": -0.012}, {"member": "Bi on a site of W", "r2SCAN": -0.029, "PBEsol": -0.022, "RPBE": -0.025}], "agreement": {"margin": 0.01, "all methods": {"on_each_member's_sign": {"agree": 38, "disagree": 3, "too_close_to_tell": 5}, "on_each_pair's_order": {"agree": 925, "disagree": 30, "too_close_to_tell": 80}}, "PBEsol against r2SCAN": {"on_each_member's_sign": {"agree": 38, "disagree": 3, "too_close_to_tell": 5}, "on_each_pair's_order": {"agree": 927, "disagree": 30, "too_close_to_tell": 78}, "mean_difference": 0.029, "mean_absolute_difference_as_percent_of_the_mean_size": 27.6, "mean_absolute_difference_in_changes_between_members_as_percent_of_their_mean_size": 19.4}, "RPBE against r2SCAN": {"on_each_member's_sign": {"agree": 41, "disagree": 1, "too_close_to_tell": 4}, "on_each_pair's_order": {"agree": 942, "disagree": 12, "too_close_to_tell": 81}, "mean_difference": 0.0216, "mean_absolute_difference_as_percent_of_the_mean_size": 19.9, "mean_absolute_difference_in_changes_between_members_as_percent_of_their_mean_size": 14.8}}}]}